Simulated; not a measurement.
{"formula": "Y2Si9B36C", "space_group": "Cm", "property": "elastic stiffness", "method": {"name": "r²SCAN, from the stresses under strains of about 1% with the atoms relaxed, at 0 K", "program": "dft", "known_error": "In our tests of r²SCAN on semiconductors and insulators without moments, the bulk modulus was typically 6% from the measured one (167 crystals), and the shear modulus 4%, mostly too high (57)."}, "notes": ["The constants are the independent ones, in Voigt's notation, with x along a and y in the plane of a and b.", "The first three moduli are a polycrystal's, as Hill's means of Reuss's and Voigt's bounds, and they give the sound speeds and the Debye temperature. The hydrostatic bulk modulus is a single crystal's, in the limit of zero pressure. The minimum conductivity is Cahill's estimate of what vibrations alone would carry in the same solid fully disordered, at high temperature, and isn't the crystal's.", "An elastically stable crystal can still have unstable vibrations.", "The remaining notes are on the crystal's structure and ground state.", "In an intermetallic compound, boride, carbide or silicide of a transition metal, the gap in r²SCAN can be too wide as well as too narrow."], "structure": {"cell": {"a": 12.477, "b": 10.099, "c": 7.993, "beta": 105.43}, "sites": [["Y", "4b", 0.0007, 0.2492, -0.0008], ["Si", "2a", 0.0134, 0, 0.8352], ["Si", "2a", 0.1779, 0, 0.0724], ["Si", "2a", 0.3191, 0, 0.9275], ["Si", "2a", 0.4868, 0, 0.1583], ["Si", "2a", 0.7955, 0, 0.4554], ["Si", "4b", 0.2121, 0.1946, 0.2446], ["Si", "4b", 0.2899, 0.1934, 0.7529], ["B", "2a", 0.6249, 0, 0.0536], ["B", "2a", 0.7328, 0, 0.7726], ["B", "2a", 0.7562, 0, 0.203], ["B", "2a", 0.872, 0, 0.9332], ["B", "4b", 0.0151, 0.1571, 0.6743], ["B", "4b", 0.0385, 0.0866, 0.4789], ["B", "4b", 0.0541, 0.3251, 0.6985], ["B", "4b", 0.0931, 0.2209, 0.376], ["B", "4b", 0.1035, 0.3709, 0.5159], ["B", "4b", 0.1328, 0.2069, 0.6053], ["B", "4b", 0.1397, 0.41, 0.8698], ["B", "4b", 0.215, 0.3552, 0.0794], ["B", "4b", 0.2833, 0.3567, 0.9081], ["B", "4b", 0.358, 0.4099, 0.1237], ["B", "4b", 0.3708, 0.1996, 0.3929], ["B", "4b", 0.4021, 0.3546, 0.4929], ["B", "4b", 0.4108, 0.214, 0.6248], ["B", "4b", 0.4472, 0.3216, 0.3019], ["B", "4b", 0.4631, 0.0837, 0.5218], ["B", "4b", 0.4901, 0.1515, 0.3272], ["C", "2a", 0.6836, 0, 0.564]], "relaxed_in": "r²SCAN", "starting_structure": "a guess, made by putting other elements into another crystal's structure, and relaxing or resizing it with learned potentials"}, "values": {"bulk_modulus_GPa": 173, "shear_modulus_GPa": 151, "young_modulus_GPa": 351, "poisson_ratio": 0.16, "elastically_stable": true, "elastic_constants_GPa": {"C11": 367, "C12": 47.9, "C13": 92.2, "C22": 397, "C23": 75.8, "C33": 360, "C44": 170, "C55": 173, "C66": 120, "C15": 2.2, "C25": -3.6, "C35": 26.8, "C46": 7.5}, "density_g_per_cm3": 2.85, "hydrostatic_bulk_modulus_GPa": 172, "bulk_modulus_bounds_GPa": [172, 173], "shear_modulus_bounds_GPa": [149, 153], "universal_anisotropy_index": 0.15, "bulk_over_shear_modulus": 1.14, "young_moduli_along_x_y_z_GPa": [341, 379, 322], "linear_compressibilities_along_x_y_z_per_TPa": [2.0, 1.91, 1.88], "longitudinal_sound_speed_km_per_s": 11.5, "transverse_sound_speed_km_per_s": 7.29, "mean_sound_speed_km_per_s": 8.01, "debye_temperature_K": 1103, "minimum_lattice_thermal_conductivity_W_per_m_K": 3.1}, "ground_state": {"method": "r²SCAN", "program": "dft", "energy_above_hull_meV_per_atom": 0, "magnetic_order": "none"}, "run_times": {"this_property": ["r²SCAN relaxation in a fixed cell for the elastic constants, 9 runs (48 atoms, 48 k-points): from 27 s (3 steps) to 61 s (5 steps) on 16 vCPUs (AMD EPYC), summing to 6.7 min."]}}